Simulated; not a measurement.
{"formula": "GeAtBr", "space_group": "P3m1", "property": "band gap", "method": {"name": "HSE06, without phonons or spin–orbit coupling, but for the values that name the coupling", "program": "dft", "known_error": "We have no test against measurement on compounds of Po or At, and in our tests on 56 of Tl, Pb or Bi, HSE06 without spin–orbit coupling missed the measured gap by 0.5 eV on average, and was usually too wide."}, "notes": ["HSE06's band edges were sought on its k-mesh, at points where the ground state's bands lie at or near their edges, and where its own levels pointed to a narrower gap. So a place that symmetry doesn't fix is usually taken from those bands, and is only rough.", "The change that spin–orbit coupling makes to the gap is from HSE06 made self-consistent with it.", "In our tests on 16 gaps under 4 eV, HSE06 with the coupling was 0.2 eV narrower than measured on average, and it can be 1 eV narrower in an ionic crystal.", "Coordinates of k are in the reciprocal axes of the conventional cell.", "The remaining notes are on the crystal's structure and ground state.", "Nearly all the compounds of At from which the hull is built are copies of like elements' compounds, so a missing competing phase is likelier than usual.", "Spin–orbit coupling, left out unless a result names it, is strong in At. In our r²SCAN tests it raised four astatides' formation energies by 0.2 eV per At atom, lowered KAtF₄'s by as much, and narrowed the astatides' gaps by up to 0.9 eV."], "structure": {"cell": {"a": 4.174, "c": 6.608}, "sites": [["Ge", "1a", 0, 0, 0], ["At", "1b", "1/3", "2/3", 0.2812], ["Br", "1c", "2/3", "1/3", 0.7665]], "relaxed_in": "r²SCAN+rVV10", "starting_structure": "a guess, made by putting other elements into another crystal's structure, with its cell estimated from like compounds, by learned potentials and a fit to DFT's volumes"}, "values": {"band_gap_eV": 2.36, "gap_type": "indirect", "valence_top_at": "near k = (0.07, 0.01, 0.47)", "conduction_bottom_at": "A", "least_direct_gap_eV": 2.39, "least_direct_gap_at": "A", "band_gap_with_spin_orbit_eV": 1.78, "least_direct_gap_with_spin_orbit_eV": 1.82}, "ground_state": {"method": "r²SCAN+rVV10", "program": "dft", "energy_above_hull_meV_per_atom": 15, "band_gap_eV": 1.97, "band_gap_with_spin_orbit_eV": 1.48, "magnetic_order": "none"}, "notes_on_the_results": {"notes": ["At their nearest, the two edges' k-points lie 0.14 Å⁻¹ apart."]}, "run_times": {"this_property": ["HSE06 single point with band energies, 2 runs (3 atoms): 11 s (48 k-points, bands at 4 k-points) and 20 s (144 k-points, bands at 3 k-points) on 16 vCPUs (AMD EPYC).", "HSE06+SOC single point with band energies (3 atoms, 48 k-points, bands at 4 k-points): 42 s on 16 vCPUs (AMD EPYC).", "Together these used 19 vCPU-minutes."]}}